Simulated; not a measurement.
{"film": "amorphous In–Zn oxide (In:Zn = 2:1)", "defect": "one added F", "series": "Added F atoms in amorphous In–Zn oxide (In:Zn = 2:1), from site to site", "method": "Plane-wave PAW DFT in our DFT code, at the one k-point (¼, ¼, ¼) and at the film's own fixed lattice. r²SCAN found the structures, with the middle of a smooth cutoff at 330 eV in the searches and then at 540 eV. HSE06, DD-PBE0 and HISS are single points at those structures, at 510 eV. DD-PBE0 has 1/ε∞ = 0.246 of exact exchange, by the film's calculated ε∞, and HISS is a double range-separated hybrid. An even number of electrons was relaxed without spin, and then tested for a lower magnetic state in r²SCAN, but not in the hybrids. \"HSE06, relaxed\" is no single point, but has each structure converged again in HSE06. At each charge DFT relaxed starting structures about the site. Where a first round of those gave a form of the wanted sort, with an even number of electrons, a learned potential proposed more. The lowest form of that sort was taken, which needn't be the lowest in the cell. Where hops were searched, it then settled, step by step, into any lower minimum that it reaches with its charge kept, either over less than 0.2 eV or, if that minimum is no hop away, by a way no higher than its lowest hop. The film wasn't annealed about it. Only the ion F⁻ was searched, between the film's atoms or in the place of an O that it pushes out. The first starts lay within about 3.5 Å of the chosen O, and were followed wherever they relaxed to. A hop moves the defect by over 1.5 Å, or changes which anions are bonded to each other. It keeps its charge all the way, and in r²SCAN has a barrier back of at least 0.15 eV. Ways on which the charge leaves for a band weren't aimed at, and don't count. A move of under 2.5 Å counts only if the ion both loses a metal and gains one. Changing places with an O was hardly searched. A hop may only cross the void that it's in, and leaving that can take several times as much, so the lowest doesn't show how mobile it is. A hop's barrier is r²SCAN's highest saddle over the start, with no zero-point energy or correction for images. Where it has several, those within 0.1 eV of that one were tested too, and some lower ones, as where its prefactor is large. Its rate adds the waiting time over any of them that lengthens the wait by a quarter or more in some method. An untested one may still be the slowest. A rate is along that one way, and counts no time in any minimum but the start. A hop's end may fall further. A single hop may be undone, so these aren't the activation energies of diffusion. Climbing-image nudged elastic bands (NEBs) ran towards the likeliest neighbouring minima. A saddle was sought at each hump, and any that converged was relaxed down both sides, until saddles, or NEBs with no hump, joined the two ends, or a few rounds had run. The lowest hops found are given, with each sort of end in turn. Rates are from harmonic transition-state theory with quantum modes and no thermal expansion, times Skodje and Truhlar's tunnelling factor for a parabolic barrier. A prefactor is one saddle's rate divided by exp(−barrier/kT), so it includes the zero-point energy, which the barrier leaves out. Every method's rate has r²SCAN's prefactor, in which any other mode within 15 cm⁻¹ of zero counts as 15. The modes are the whole cell's, at the lower cutoff. Structures and charges are r²SCAN's. A way that was still unjoined after a few rounds of NEBs was dropped, unless those put it under every joined hop, in which case more were run. In, Ga and Zn count as bonded to O, F or N within 2.65, 2.35 and 2.5 Å, and to Cl within 0.35 more. Two anions are bonded within 2.1 Å, or 2.3 with Cl. A metal's count of O leaves out an added O₂. Its bond to O is broken or made if it passes that length by 0.15 Å on both sides.", "film's_making": "The film is modelled by 8 cubic, periodic and stoichiometric cells of 168 atoms, with no surface and no hydrogen of their own. A learned potential cooled each from a melt, at 30 K/ps from 1,900 to 700 K, at no pressure. Most compositions were cooled more slowly, but those like this one then tend to crystallise. r²SCAN relaxed the cells to zero pressure, though a cube keeps a shear stress of about 1 GPa, and aged them: it put a vacancy (neutral, and +2) or a proton at each O, or a hydride beside each metal atom, relaxed, undid that and relaxed again, and kept any form that was over 0.04 eV lower with no O–O or metal–metal bond. A wider search can still find lower ones. A sputtered or ALD film isn't made so, and its structure may differ.", "known_errors": "At 14 sites of seven such defects in two compositions, r²SCAN's search was repeated with about twice the starts and paths. Two, of F and Cl in an O's place, found lower starts and hadn't ended. Of the others' 14 lowest barriers, eight stayed within 0.05 eV, and six fell, by 3 to 23%, so a lower hop is often missed. Converged again in cells four times as large, in r²SCAN at the lower cutoff, 13 barriers moved by 0.06 eV (root mean square; 4% of their mean), and one of them by about 20%. Another, which moves 26 atoms, didn't converge there. At the same structures, 94 r²SCAN barriers, none of them O₂'s, differed in VASP by 0.05 eV (root mean square; 4% of their mean), and the oxide ion's by 9%. Against the RPA at the same structures, 131 barriers of F, Cl, N₂ and the oxide ion differed by 8% in r²SCAN, 4% in HSE06, 5% in DD-PBE0 and 14% in HISS (root mean squares, over their mean of 1.3 eV). These defects' prefactors weren't tested, and nor was the harmonic approximation.", "lab_check": "We know of no measured barrier or rate that is surely this defect's, so these values are unchecked.", "cell": {"atoms": "In48 Zn24 O96", "side_Å": 13.0, "film's_density_g/cm³": 6.48}, "site": "cell 2, site 156, an O that was chosen at random, apart from its cell's others", "charges": [{"charge": "−1", "start": {"it_is": "a fluoride ion", "its_anions": [{"atom": "F", "its_metals_(and_how_many_O_each_has)": "Zn at 2.07 Å (3 O), In at 2.18 Å (5 O), In at 2.47 Å (6 O)", "Bader_charge_e": -0.8}]}, "search": "42 relaxations at neighbouring places, 38 NEBs and 43 saddles, some of which may be the same", "hops": [{"hop": "F moves to another place", "its_move_Å": 3.29, "its_metals": {"kept": "none", "lost": "In2Zn", "gained": "In3Zn"}, "saddles_on_the_way": 2, "film's_change": {"furthest_move": "F by 3.29 Å", "move_over_0.5_Å": "1 F, 1 O and 2 Zn", "bonds_broken": "1 In–O and 1 Zn–O", "bonds_made": "1 In–O and 3 Zn–O"}, "saddle": {"its_unstable_mode_moves_most": "F", "its_anions": [{"atom": "F", "its_metals_(and_how_many_O_each_has)": "Zn at 2.13 Å (4 O), In at 2.25 Å (6 O), In at 2.64 Å (5 O)", "Bader_charge_e": -0.83}], "atoms_within_3.5_Å_of_the_moving_F_xyz": "F 0.00 0.00 0.00; Zn 1.01 1.28 -1.37; In -1.23 1.63 0.94; O -1.40 -0.25 1.94; O 1.59 -0.55 -1.73; O -0.50 2.37 -0.92; O 0.09 -2.62 -0.26; In 1.99 -1.74 0.00; In -0.49 -1.75 -2.07; In -1.58 -2.13 0.99; In 0.43 -0.24 2.88; O 0.83 1.77 2.19; O 2.26 -0.63 1.80; O -2.47 -1.87 -1.00; O -3.22 0.88 0.48; O 2.55 2.26 -0.46", "imaginary_wavenumber_cm⁻¹": 121}, "end": {"it_is": "a fluoride ion", "its_anions": [{"atom": "F", "its_metals_(and_how_many_O_each_has)": "Zn at 2.13 Å (4 O), In at 2.29 Å (5 O), In at 2.44 Å (6 O), In at 2.50 Å (5 O)", "Bader_charge_e": -0.83}]}, "end_over_the_start_eV": {"r²SCAN": 1.46, "HSE06": 1.52, "DD-PBE0": 1.51, "HISS": 1.63, "HSE06, relaxed": 1.51}, "barrier_eV": {"r²SCAN": 1.62, "HSE06": 1.68, "DD-PBE0": 1.67, "HISS": 1.81, "HSE06, relaxed": 1.67}, "barrier's_range_across_methods": {"eV": 0.19, "percent_of_their_mean": 11}, "zero-point_change_eV": -0.03, "rates": {"100 °C": {"prefactor_THz": 120.0, "log10_of_the_rate_per_second": {"r²SCAN": -7.8, "HSE06": -8.5, "DD-PBE0": -8.5, "HISS": -10.4, "HSE06, relaxed": -8.5}, "range_in_decades": 2.6}, "250 °C": {"prefactor_THz": 120.0, "log10_of_the_rate_per_second": {"r²SCAN": -1.5, "HSE06": -2.1, "DD-PBE0": -2.0, "HISS": -3.4, "HSE06, relaxed": -2.0}, "range_in_decades": 1.9}, "400 °C": {"prefactor_THz": 120.0, "log10_of_the_rate_per_second": {"r²SCAN": 2.0, "HSE06": 1.5, "DD-PBE0": 1.6, "HISS": 0.5, "HSE06, relaxed": 1.6}, "range_in_decades": 1.4}}}, {"hop": "F moves to another place", "its_move_Å": 3.57, "its_metals": {"kept": "none", "lost": "In2Zn", "gained": "In2Zn"}, "saddles_on_the_way": 1, "film's_change": {"furthest_move": "F by 3.57 Å", "move_over_0.5_Å": "1 F, 2 Zn and 1 O", "bonds_broken": "2 In–O and 2 Zn–O", "bonds_made": "3 Zn–O"}, "saddle": {"its_unstable_mode_moves_most": "F", "its_anions": [{"atom": "F", "its_metals_(and_how_many_O_each_has)": "In at 2.18 Å (5 O), In at 2.44 Å (5 O)", "Bader_charge_e": -0.81}], "atoms_within_3.5_Å_of_the_moving_F_xyz": "F 0.00 0.00 0.00; In -1.50 0.51 -1.50; O -2.27 0.72 0.50; In 1.32 1.07 1.76; O 0.61 0.19 -2.36; O 1.53 -0.96 1.73; Zn 0.69 2.48 -0.76; O 2.40 1.43 -0.12; In 0.40 -1.96 -2.07; Zn -1.41 1.90 1.78; O -0.49 0.57 2.99; Zn -2.51 -0.90 1.61; O 0.27 2.89 1.21; O -1.73 -1.52 -2.19; O -1.03 2.58 -1.64; Zn 2.69 -1.83 0.62; In 2.74 0.22 -1.88; O 2.39 -1.89 -1.41; In 0.21 -1.56 3.09", "imaginary_wavenumber_cm⁻¹": 138}, "end": {"it_is": "a fluoride ion", "its_anions": [{"atom": "F", "its_metals_(and_how_many_O_each_has)": "Zn at 1.99 Å (3 O), In at 2.17 Å (5 O), In at 2.27 Å (5 O)", "Bader_charge_e": -0.79}]}, "end_over_the_start_eV": {"r²SCAN": 1.28, "HSE06": 1.29, "DD-PBE0": 1.28, "HISS": 1.34, "HSE06, relaxed": 1.28}, "barrier_eV": {"r²SCAN": 1.72, "HSE06": 1.71, "DD-PBE0": 1.71, "HISS": 1.8, "HSE06, relaxed": 1.71}, "barrier's_range_across_methods": {"eV": 0.09, "percent_of_their_mean": 5}, "zero-point_change_eV": -0.02, "rates": {"100 °C": {"prefactor_THz": 51.0, "log10_of_the_rate_per_second": {"r²SCAN": -9.5, "HSE06": -9.4, "DD-PBE0": -9.4, "HISS": -10.6, "HSE06, relaxed": -9.4}, "range_in_decades": 1.2}, "250 °C": {"prefactor_THz": 52.0, "log10_of_the_rate_per_second": {"r²SCAN": -2.8, "HSE06": -2.8, "DD-PBE0": -2.8, "HISS": -3.6, "HSE06, relaxed": -2.8}, "range_in_decades": 0.8}, "400 °C": {"prefactor_THz": 52.0, "log10_of_the_rate_per_second": {"r²SCAN": 0.9, "HSE06": 0.9, "DD-PBE0": 0.9, "HISS": 0.3, "HSE06, relaxed": 0.9}, "range_in_decades": 0.7}}}], "barriers_of_the_other_hops_that_were_found,_in_r²SCAN_at_the_lower_cutoff_eV": [2.07, 2.13, 2.17, 2.44], "notes": ["While its hops were searched, it settled 0.09 eV under the first search's lowest form, in r²SCAN, and they start from there."]}], "note_on_the_runs": "A run of rough relaxations has up to four, with the time of all and the steps of the longest.", "run_times": ["rough r²SCAN relaxations of a search, in our DFT code, 12 runs (169 atoms): 189 to 2,236 s each on 4 vCPUs (AMD EPYC, Intel Xeon).", "rough r²SCAN bands, with their saddles and descents, in our DFT code, 38 runs (169 atoms): 260 to 8,593 s each on 4 vCPUs (AMD EPYC, Intel Xeon).", "r²SCAN saddle search and single point, in our DFT code, 2 runs (169 atoms): 281 to 284 s each on 8 vCPUs (AMD EPYC).", "single points in HSE06, DD-PBE0, HISS, with the search for lower states, in our DFT code, 4 runs (169 atoms): 38 to 53 s each on one H100.", "HSE06 saddle search and single point, in our DFT code, 2 runs (169 atoms): 27 to 35 s each on one H100.", "r²SCAN relaxation and single point, in our DFT code, 2 runs (169 atoms): 195 to 262 s each on 8 vCPUs (AMD EPYC).", "HSE06 relaxation and single point, in our DFT code, 2 runs (169 atoms): 22 to 23 s each on one H100.", "the whole cell's rough r²SCAN force constants, by finite differences, in our DFT code, 3 runs (169 atoms): 194 to 209 s each on one H100."]}